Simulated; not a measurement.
{"material": "amorphous Si₈₈La₆Ta₆ oxynitride with 22% N", "family": "silicate, aluminate and oxynitride glasses", "design": {"Al": 0, "Mg": 0, "Sr": 0, "La": 6, "Y": 0, "Sc": 0, "Ta": 6, "Ti": 0, "nitrogen": 22}, "nominal_atomic_percent": {"Si": 31.41, "La": 2.14, "Ta": 2.14, "O": 50.16, "N": 14.15}, "method": "One small cell of this glass, which a learned potential quenched from the melt. r²SCAN in the DFT code relaxed the atoms without spin, in a cell whose volume the potential had set, and HSE06 was run on the result. A gap lies between a cell's highest filled and lowest empty levels at Γ, so tail and defect states count. The formation energy is from the elements' crystals and O₂ and N₂ molecules, with no correction. The quench is many orders of magnitude faster than any real melt's, and the glass has no hydrogen or pores, so a deposited film may be denser or lighter. This composition may crystallise, unmix or lose nitrogen when it is really melted.", "check_against_measurements": "None of these values has been checked against measurements.", "atoms_in_the_cell": {"La": 1, "N": 11, "O": 40, "Si": 25, "Ta": 2}, "shows_crystalline_order": false, "formation_energy_ev_per_atom": -2.476, "r2scan_gap_ev": 2.972, "hse06_gap_ev": 3.991, "relaxation": {"converged": true, "steps": 11, "energy_change_ev": -0.142, "largest_force_left_ev_per_angstrom": 0.048}, "structure_from_the_learned_potential": {"cubic_cell_side_angstrom": 10.305, "positions_angstrom": {"La": [[2.115, 0.975, 2.978]], "N": [[7.393, 3.969, 2.78], [10.128, 7.856, 2.149], [10.157, 5.696, 3.934], [6.823, 4.591, 0.164], [5.952, 3.19, 4.63], [9.701, 1.045, 6.683], [1.782, 7.279, 10.149], [4.653, 5.167, 6.015], [4.792, 2.196, 6.991], [1.015, 4.386, 10.037], [3.992, 9.063, 9.42]], "O": [[6.622, 3.629, 7.356], [2.942, 5.467, 8.021], [5.326, 8.229, 2.419], [9.321, 9.728, 3.922], [10.148, 0.127, 1.534], [7.681, 7.014, 2.99], [7.757, 10.19, 5.791], [2.284, 8.944, 1.502], [3.404, 10.116, 6.907], [7.341, 7.608, 6.329], [0.387, 1.356, 4.503], [5.485, 6.05, 8.583], [2.472, 4.908, 4.373], [6.666, 7.24, 0.457], [9.617, 6.506, 6.599], [2.672, 1.886, 5.329], [5.837, 9.409, 7.413], [4.029, 4.574, 0.182], [9.448, 0.83, 9.346], [1.087, 3.654, 2.432], [8.336, 1.931, 4.355], [2.048, 1.968, 7.663], [0.354, 4.063, 6.105], [7.311, 1.131, 8.137], [3.544, 9.835, 3.672], [1.206, 1.873, 0.596], [8.868, 8.969, 7.943], [5.509, 2.412, 9.592], [8.26, 4.481, 5.351], [9.097, 5.544, 1.401], [4.008, 7.62, 7.041], [1.879, 6.148, 2.164], [5.125, 2.98, 1.814], [8.059, 6.505, 8.696], [3.743, 7.238, 4.312], [7.767, 9.254, 1.783], [9.189, 3.074, 0.923], [5.705, 8.938, 4.803], [1.358, 9.888, 9.606], [4.816, 5.179, 3.224]], "Si": [[6.806, 7.933, 1.903], [9.668, 5.265, 5.545], [8.523, 7.425, 7.432], [4.333, 6.103, 7.426], [4.287, 9.053, 7.805], [8.108, 4.246, 1.278], [4.517, 8.582, 3.796], [1.316, 5.068, 3.26], [5.361, 3.643, 0.318], [5.7, 3.842, 3.071], [9.085, 0.641, 5.034], [1.368, 7.553, 1.495], [5.431, 3.612, 6.183], [3.341, 1.404, 6.775], [2.54, 8.856, 10.087], [9.216, 6.507, 2.705], [6.654, 9.064, 6.063], [0.497, 3.338, 0.882], [0.353, 0.579, 0.033], [7.653, 3.357, 4.354], [6.763, 6.109, 9.601], [3.928, 5.661, 4.507], [8.748, 0.342, 7.948], [6.133, 2.218, 8.099], [9.283, 9.335, 2.369]], "Ta": [[2.449, 5.445, 9.83], [0.852, 2.248, 6.188]]}}, "structure_relaxed_by_dft": {"cubic_cell_side_angstrom": 10.305, "positions_angstrom": {"La": [[2.149, 0.924, 3.008]], "N": [[7.398, 3.973, 2.773], [10.092, 7.867, 2.17], [10.126, 5.698, 3.95], [6.83, 4.593, 0.171], [5.964, 3.174, 4.619], [9.715, 1.0, 6.637], [1.757, 7.285, 10.175], [4.648, 5.128, 6.02], [4.806, 2.162, 6.979], [1.032, 4.411, 10.015], [4.015, 8.988, 9.444]], "O": [[6.642, 3.606, 7.333], [2.937, 5.487, 8.002], [5.287, 8.203, 2.416], [9.337, 9.758, 3.914], [10.122, 0.117, 1.503], [7.657, 7.012, 2.989], [7.721, 10.204, 5.76], [2.268, 8.958, 1.534], [3.37, 10.098, 6.963], [7.323, 7.622, 6.363], [0.424, 1.422, 4.465], [5.485, 6.019, 8.588], [2.456, 4.888, 4.382], [6.635, 7.244, 0.453], [9.603, 6.513, 6.615], [2.695, 1.832, 5.297], [5.823, 9.456, 7.417], [4.049, 4.598, 0.17], [9.492, 0.851, 9.323], [1.095, 3.706, 2.416], [8.364, 1.952, 4.347], [2.052, 1.99, 7.608], [0.345, 4.074, 6.103], [7.351, 1.136, 8.128], [3.531, 9.785, 3.739], [1.205, 1.889, 0.606], [8.878, 8.977, 7.939], [5.51, 2.428, 9.56], [8.235, 4.498, 5.362], [9.108, 5.553, 1.403], [4.074, 7.617, 7.029], [1.867, 6.199, 2.212], [5.145, 2.973, 1.791], [8.052, 6.528, 8.715], [3.724, 7.207, 4.323], [7.73, 9.262, 1.805], [9.21, 3.097, 0.908], [5.709, 8.9, 4.807], [1.415, 9.92, 9.63], [4.786, 5.135, 3.23]], "Si": [[6.779, 7.93, 1.903], [9.649, 5.263, 5.569], [8.507, 7.435, 7.447], [4.348, 6.096, 7.422], [4.294, 9.044, 7.832], [8.121, 4.257, 1.273], [4.517, 8.54, 3.815], [1.299, 5.101, 3.275], [5.358, 3.651, 0.296], [5.71, 3.825, 3.061], [9.055, 0.644, 5.03], [1.334, 7.58, 1.507], [5.437, 3.585, 6.178], [3.35, 1.375, 6.752], [2.554, 8.839, 10.109], [9.185, 6.511, 2.716], [6.634, 9.069, 6.075], [0.52, 3.366, 0.87], [0.374, 0.588, 0.032], [7.661, 3.364, 4.352], [6.756, 6.112, 9.605], [3.922, 5.626, 4.518], [8.784, 0.347, 7.938], [6.151, 2.203, 8.081], [9.257, 9.355, 2.358]], "Ta": [[2.469, 5.476, 9.811], [0.853, 2.245, 6.158]]}}, "run_times": ["a learned potential's quench at 7 K/ps in LAMMPS, 4 melts to a run, 4 runs (398 to 403 atoms): 4,111 to 5,719 s each on 4 vCPUs (AMD EPYC).", "a learned potential's quench of 6 small cells in LAMMPS (79 atoms): 276 s on 4 vCPUs (AMD EPYC).", "r²SCAN relaxation, 6 runs (78 to 81 atoms): 21 to 45 s each on 16 vCPUs (AMD EPYC).", "r²SCAN single point, 6 runs (78 to 81 atoms): 6 to 11 s each on 16 vCPUs (AMD EPYC, Intel Xeon).", "HSE06 single point, 6 runs (78 to 81 atoms): 13 to 24 s each on 16 vCPUs (AMD EPYC)."]}